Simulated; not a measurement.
{"film": "amorphous Ga–Zn oxide (Ga:Zn = 1:1)", "defect": "an oxygen vacancy", "series": "Oxygen vacancies in amorphous Ga–Zn oxide (Ga:Zn = 1:1), from site to site", "method": "Plane-wave PAW DFT in our DFT code, at the one k-point (¼, ¼, ¼) and at the film's own fixed lattice. r²SCAN found the structures, with the middle of a smooth cutoff at 330 eV in the searches and then at 540 eV. HSE06, DD-PBE0 and HISS are single points at those structures, at 510 eV. DD-PBE0 has 1/ε∞ = 0.306 of exact exchange, by the film's calculated ε∞, and HISS is a double range-separated hybrid. An even number of electrons was relaxed without spin, and then tested for a lower magnetic state in r²SCAN, but in the hybrids only at saddles with a narrow gap. \"HSE06, relaxed\" is no single point, but has each structure converged again in HSE06. At each charge DFT relaxed starting structures about the site, and for a full shell that stayed there a learned potential proposed more. The lowest form at the site was taken, which needn't be the lowest in the cell. Where hops were searched, it then settled, step by step, into any lower minimum that it reaches with its electrons kept, either over less than 0.2 eV or, if that minimum is no hop away, by a way no higher than its lowest hop. Values are for the settled form unless they say otherwise. A vacancy lies at that O site of the perfect film which is left over when all O are matched to those by the least movement, so it can move while trapped electrons stay on some of the same metals. An ionised one often settles at another site, and its main level then includes that move. Annealing, which wasn't done, would let an ionised one find lower sites and the glass close up further about it, and so raise its levels. A hop moves an O or H by over 1.5 Å to another site, or changes what an H is bonded to. It keeps any trapped electrons at every minimum and saddle on its way, and in r²SCAN has a barrier back of at least 0.15 eV. Its barrier is r²SCAN's highest saddle over the start, with no zero-point energy or correction for images. Where it has several, those within 0.1 eV of that one were tested too, and some lower ones, as where its prefactor is large. Its rate adds the waiting time over any of them that lengthens the wait by a quarter or more in some method. An untested one may still be the slowest. A rate is along that one way, and counts no time in any minimum but the start. A hop's end may fall further. A single hop may be undone, so these aren't the activation energies of diffusion. Climbing-image nudged elastic bands (NEBs) ran towards the likeliest neighbouring minima. A saddle was sought at each hump, and any that converged was relaxed down both sides, until saddles, or NEBs with no hump, joined the two ends, or a few rounds had run. The lowest hops found are given, with each sort of end in turn. Rates are from harmonic transition-state theory with quantum modes and no thermal expansion, times Skodje and Truhlar's tunnelling factor for a parabolic barrier. A prefactor is one saddle's rate divided by exp(−barrier/kT), so it includes the zero-point energy, which the barrier leaves out. Every method's rate has r²SCAN's prefactor, in which any other mode within 15 cm⁻¹ of zero counts as 15. The modes are the whole cell's, at the lower cutoff. Structures and charges are r²SCAN's. In, Ga and Zn count as bonded to O within 2.65, 2.35 and 2.5 Å, and to H within 2.45, 2.2 and 2.25. A bond to O is broken or made if it passes that by 0.15 Å on both sides. Coordinates are in Å from the O, the vacant site, the H or the middle of two H.", "film's_making": "The film is modelled by 8 cubic, periodic and stoichiometric cells of 162 atoms, with no surface and no hydrogen of their own. A learned potential cooled each from a melt, at 10 K/ps from 1,900 to 700 K, at no pressure. r²SCAN relaxed the cells to zero pressure, though a cube keeps a shear stress of about 1 GPa, and aged them: it put a vacancy (neutral, and +2) or a proton at each O, or a hydride beside each metal atom, relaxed, undid that and relaxed again, and kept any form that was over 0.04 eV lower with no O–O or metal–metal bond. A wider search can still find lower ones. A sputtered or ALD film isn't made so, and its structure may differ.", "known_errors": "At 34 sites r²SCAN's search was repeated with twice the effort and another seed. Of their 50 lowest barriers, 37 stayed within 0.05 eV. The rest moved by a median of 24%, and three several-fold, mostly as the defect began in another form. At the full cutoff and with opposite finite differences, 12 hops' r²SCAN prefactors moved by 0.08 of a decade (root mean square; 20%), but the harmonic approximation itself wasn't tested. Converged again in cells eight times as large, in r²SCAN at the lower cutoff, 61 barriers moved by 0.10 eV (root mean square; 12% of their mean), and most where the defect rearranges the film widely. Nine more had saddles whose filled level lay over r²SCAN's conduction edge or within 0.3 eV of it, and at least four of those ionised. Even with their electrons kept at the defect, the nine fell by 25% on average (17% in HSE06 at those structures), and two by over 75%. At the same structures, 31 r²SCAN barriers differed in VASP by 0.05 eV (root mean square; 6%). Against the RPA at the same structures, 36 barriers of defects with H were on average 12% lower in r²SCAN, and 7 to 8% in HSE06 and DD-PBE0, while HISS's scattered by 12%. For 24 of bare vacancies, the root mean square difference was 5% in HSE06 and DD-PBE0, 10% in r²SCAN and 14% in HISS. ", "lab_check": "We found no measured barrier or rate that is known to be this defect's, so these values are unchecked. Models of films' anneals and transistors' drift that were built on like calculations have missed their tests against measurements.", "cell": {"atoms": "Ga36 Zn36 O90", "side_Å": 12.71, "film's_density_g/cm³": 5.17}, "site": "cell 3, site 89 (GaZn3), an O that was chosen at random, apart from its cell's others", "charges": [{"charge": "+2", "start": {"vacant_O_site_in_the_perfect_film,_which_isn't_the_chosen_one": {"its_metals_(and_how_many_O_each_has)": "Ga at 1.83 Å (5 O), Zn at 1.96 Å (4 O), Zn at 1.98 Å (4 O)", "Bader_charge_e": -1.31, "electron's_potential_energy_over_the_mean_at_O_eV": 0.7}}, "search": "19 relaxations at neighbouring places, 54 NEBs and 52 saddles", "hops": [{"hop": "the vacancy moves", "saddles_on_the_way": 1, "film's_change": {"furthest_move": "O by 2.41 Å", "move_over_0.5_Å": "2 O, 1 Zn and 1 Ga", "bonds_broken": "2 Ga–O and 2 Zn–O", "bonds_made": "2 Ga–O and 2 Zn–O"}, "saddle": {"its_unstable_mode_moves_most": "O", "moving_O's_metals": "Ga at 1.83 Å (4 O), Zn at 1.87 Å (3 O), Zn at 2.03 Å (4 O)", "atoms_within_3.5_Å_of_the_moving_O_xyz": "O 0.00 0.00 0.00; Ga 0.83 1.62 0.09; Zn -0.72 -0.45 -1.67; Zn -0.83 -0.99 1.56; Ga 2.48 -0.87 0.05; O 2.58 1.09 0.30; O 0.21 2.41 1.61; O -0.77 -2.76 0.87; O 1.75 -2.38 -0.71; O 0.75 2.80 -1.32; O -0.36 0.76 -3.10; O 0.20 -0.54 3.16; O -1.48 -2.10 -1.96; O -2.77 -0.24 1.86; O 2.75 -0.96 1.84", "imaginary_wavenumber_cm⁻¹": 95}, "end": {"metals_about_the_emptied_site": "Ga2Zn2"}, "end_over_the_start_eV": {"r²SCAN": -0.41, "HSE06": -0.45, "DD-PBE0": -0.43, "HISS": -0.39, "HSE06, relaxed": -0.45}, "barrier_eV": {"r²SCAN": 0.56, "HSE06": 0.57, "DD-PBE0": 0.6, "HISS": 0.68, "HSE06, relaxed": 0.58}, "barrier's_range_across_methods": {"eV": 0.12, "percent_of_their_mean": 20}, "zero-point_change_eV": -0.03, "rates": {"100 °C": {"prefactor_THz": 20.0, "log10_of_the_rate_per_second": {"r²SCAN": 5.7, "HSE06": 5.5, "DD-PBE0": 5.1, "HISS": 4.1, "HSE06, relaxed": 5.5}, "range_in_decades": 1.6}, "250 °C": {"prefactor_THz": 18.0, "log10_of_the_rate_per_second": {"r²SCAN": 7.8, "HSE06": 7.7, "DD-PBE0": 7.4, "HISS": 6.7, "HSE06, relaxed": 7.7}, "range_in_decades": 1.1}, "400 °C": {"prefactor_THz": 17.0, "log10_of_the_rate_per_second": {"r²SCAN": 9.0, "HSE06": 8.9, "DD-PBE0": 8.7, "HISS": 8.1, "HSE06, relaxed": 8.9}, "range_in_decades": 0.9}}}, {"hop": "the vacancy moves", "saddles_on_the_way": 2, "film's_change": {"furthest_move": "O by 2.15 Å", "move_over_0.5_Å": "1 O, 1 Ga and 2 Zn", "bonds_broken": "1 Ga–O and 1 Zn–O", "bonds_made": "2 Ga–O and 2 Zn–O"}, "saddle": {"its_unstable_mode_moves_most": "O", "moving_O's_metals": "Ga at 1.83 Å (4 O), Zn at 1.91 Å (4 O), Zn at 2.29 Å (4 O)", "atoms_within_3.5_Å_of_the_moving_O_xyz": "O 0.00 0.00 0.00; Ga -1.18 1.36 -0.33; Zn 1.56 -0.70 0.86; Zn -1.75 -1.43 0.36; O -2.45 -0.07 -0.83; Zn 1.60 -0.14 -2.16; O 1.61 -2.48 0.21; O -0.57 2.92 0.59; O 3.03 0.18 -0.88; Zn 0.35 -3.00 -1.08; O 0.86 -1.79 -2.56"}, "end": {"metals_about_the_emptied_site": "Ga2Zn2"}, "end_over_the_start_eV": {"r²SCAN": 0.27, "HSE06": 0.29, "DD-PBE0": 0.31, "HISS": 0.39, "HSE06, relaxed": 0.29}, "barrier_eV": {"r²SCAN": 0.88, "HSE06": 0.9, "DD-PBE0": 0.94, "HISS": 1.07, "HSE06, relaxed": 0.9}, "barrier's_range_across_methods": {"eV": 0.19, "percent_of_their_mean": 20}, "notes": ["It has no rates, as the start or the saddle has another imaginary mode, or the saddle none."]}, {"hop": "the vacancy moves", "saddles_on_the_way": 2, "film's_change": {"furthest_move": "O by 2.67 Å", "move_over_0.5_Å": "2 O, 1 Ga and 3 Zn", "bonds_broken": "1 Ga–O and 3 Zn–O", "bonds_made": "2 Ga–O and 3 Zn–O"}, "saddle": {"its_unstable_mode_moves_most": "Ga", "moving_O's_metals": "Ga at 1.78 Å (4 O), Zn at 1.88 Å (4 O)", "atoms_within_3.5_Å_of_the_moving_O_xyz": "O 0.00 0.00 0.00; Ga -0.66 1.26 1.07; Zn 1.62 -0.02 -0.96; O -0.36 -0.09 2.56; O -0.86 0.78 -2.58; O -2.14 1.88 0.07; O 1.50 -1.93 -1.49; Ga -1.91 -0.57 -2.09; Zn 1.49 -0.94 2.37; Zn -1.43 -1.72 1.99; Zn 0.66 -2.98 -0.02; O 3.30 0.20 0.13; O -1.38 -2.31 -2.05; O 1.72 -2.53 1.47; Zn -1.58 2.44 -1.79; O -1.22 -3.13 0.69; O -0.30 2.93 1.80; O 2.14 1.07 -2.49", "imaginary_wavenumber_cm⁻¹": 103}, "end": {"metals_about_the_emptied_site": "Ga2Zn"}, "end_over_the_start_eV": {"r²SCAN": 0.4, "HSE06": 0.39, "DD-PBE0": 0.41, "HISS": 0.47, "HSE06, relaxed": 0.39}, "barrier_eV": {"r²SCAN": 1.06, "HSE06": 1.1, "DD-PBE0": 1.13, "HISS": 1.24, "HSE06, relaxed": 1.1}, "barrier's_range_across_methods": {"eV": 0.17, "percent_of_their_mean": 15}, "zero-point_change_eV": -0.02, "rates": {"100 °C": {"prefactor_THz": 8.3, "log10_of_the_rate_per_second": {"r²SCAN": -1.5, "HSE06": -1.9, "DD-PBE0": -2.4, "HISS": -3.8, "HSE06, relaxed": -1.9}, "range_in_decades": 2.3}, "250 °C": {"prefactor_THz": 7.7, "log10_of_the_rate_per_second": {"r²SCAN": 2.6, "HSE06": 2.3, "DD-PBE0": 2.0, "HISS": 1.0, "HSE06, relaxed": 2.3}, "range_in_decades": 1.6}, "400 °C": {"prefactor_THz": 7.4, "log10_of_the_rate_per_second": {"r²SCAN": 4.9, "HSE06": 4.6, "DD-PBE0": 4.4, "HISS": 3.6, "HSE06, relaxed": 4.6}, "range_in_decades": 1.3}}}]}, {"charge": "0", "start": {"vacant_O_site_in_the_perfect_film": {"its_metals_(and_how_many_O_each_has)": "Ga at 1.83 Å (4 O), Zn at 1.97 Å (4 O), Zn at 2.07 Å (4 O), Zn at 2.31 Å (4 O)", "Bader_charge_e": -1.32, "electron's_potential_energy_over_the_mean_at_O_eV": 0.11}, "trapped_electrons": {"of_the_highest_filled_level": "Ga with 3 O has 20% (and gains 0.75 e), Zn with 3 O has 14% (and gains 0.31 e), Zn with 3 O has 8% (and gains 0.16 e)", "closest_of_those_metals": "Ga–Zn at 2.65 Å, against 3.20 in the perfect film"}}, "search": "13 relaxations at neighbouring places, 15 NEBs and 15 saddles", "ionising": "It can give electrons to the conduction band. In r²SCAN the lowest such way found has its top 1.24 eV over the start. That is only an upper bound, and has no rate, since the band lies well over its true edge at this k-point. That way is lower than any hop that was found at this charge, so in r²SCAN it would probably ionise first.", "hops": [{"hop": "the vacancy moves", "saddles_on_the_way": 3, "at_the_highest": "a rearrangement on the way", "film's_change": {"furthest_move": "O by 2.61 Å", "move_over_0.5_Å": "1 O, 1 Ga and 1 Zn", "bonds_broken": "1 Ga–O and 1 Zn–O", "bonds_made": "2 Zn–O"}, "saddle": {"its_unstable_mode_moves_most": "Ga", "moving_O's_metals": "Ga at 1.79 Å (4 O), Ga at 1.80 Å (4 O)", "atoms_within_3.5_Å_of_the_moving_O_xyz": "O 0.00 0.00 0.00; Ga -0.71 -0.59 1.53; Ga 1.71 0.45 -0.34; O -1.36 -2.30 1.22; O 2.53 1.08 1.14; O 2.75 -1.06 -0.76; O 2.01 1.60 -1.78; O -0.89 2.27 -2.01; O 0.36 -0.55 3.11; O -2.52 -0.03 1.95; Ga -0.52 2.52 1.99; Zn 2.22 -0.26 2.49", "imaginary_wavenumber_cm⁻¹": 58}, "end": {"trapped_electrons": {"of_the_highest_filled_level": "Zn with 2 O has 20% (and gains 0.51 e), Ga with 3 O has 20% (and gains 0.68 e)", "closest_of_those_metals": "Zn–Ga at 2.49 Å, against 3.42 in the perfect film"}, "metals_about_the_emptied_site": "Ga2Zn"}, "end_over_the_start_eV": {"r²SCAN": -0.56, "HSE06": -0.53, "DD-PBE0": -0.53, "HISS": -0.58, "HSE06, relaxed": -0.53}, "barrier_eV": {"r²SCAN": 1.75, "HSE06": 1.71, "DD-PBE0": 1.7, "HISS": 1.74, "HSE06, relaxed": 1.72}, "barrier's_range_across_methods": {"eV": 0.05, "percent_of_their_mean": 3}, "zero-point_change_eV": 0.02, "other_saddles_that_slow_it": [{"over_r²SCAN's_highest_eV": {"r²SCAN": -0.15, "HSE06": -0.01, "DD-PBE0": 0.05, "HISS": 0.12}, "imaginary_wavenumber_cm⁻¹": 121, "zero-point_change_eV": -0.04, "prefactor_THz": {"100 °C": 180.0, "250 °C": 160.0, "400 °C": 160.0}}], "rates": {"100 °C": {"prefactor_THz": 10.0, "log10_of_the_rate_per_second": {"r²SCAN": -10.6, "HSE06": -10.1, "DD-PBE0": -10.0, "HISS": -11.1, "HSE06, relaxed": -10.2}, "range_in_decades": 1.1}, "250 °C": {"prefactor_THz": 13.0, "log10_of_the_rate_per_second": {"r²SCAN": -3.7, "HSE06": -3.4, "DD-PBE0": -3.3, "HISS": -4.0, "HSE06, relaxed": -3.5}, "range_in_decades": 0.7}, "400 °C": {"prefactor_THz": 14.0, "log10_of_the_rate_per_second": {"r²SCAN": 0.0, "HSE06": 0.3, "DD-PBE0": 0.4, "HISS": -0.1, "HSE06, relaxed": 0.3}, "range_in_decades": 0.5}}, "notes": ["Its rates count the other saddle given too, while the barrier and the prefactor beside them are those of r²SCAN's highest alone. A height over it is from single points at both saddles, as the search left them, with spin tested only at a narrow gap. Relaxed HSE06 takes HSE06's."]}], "notes": ["The search also has a saddle that r²SCAN converged from a structure to which HSE06 had carried a higher one."]}], "note_on_the_runs": "A run of rough relaxations has up to four, with the time of all and the steps of the longest.", "run_times": ["rough r²SCAN relaxations of a search, in our DFT code, 10 runs (161 atoms): 264 to 2,472 s each on 4 vCPUs (AMD EPYC, Intel Xeon).", "rough r²SCAN bands, with their saddles and descents, in our DFT code, 69 runs (161 atoms): 156 to 3,128 s each on 4 vCPUs (AMD EPYC, Intel Xeon).", "r²SCAN saddle search and single point, in our DFT code, 6 runs (161 atoms): 166 to 797 s each on 8 vCPUs (AMD EPYC, Intel Xeon).", "single points in HSE06, DD-PBE0, HISS, with the search for lower states, in our DFT code, 6 runs (161 atoms): 36 to 63 s each on one H100.", "HSE06 saddle search and single point, in our DFT code, 5 runs (161 atoms): 24 to 94 s each on one H100.", "r²SCAN relaxation and single point, in our DFT code, 4 runs (161 atoms): 139 to 538 s each on 8 vCPUs (AMD EPYC, Intel Xeon).", "single points in HSE06, DD-PBE0, HISS, with the search for lower states, in our DFT code, 2 runs (161 atoms): 1,233 to 2,725 s each on 16 vCPUs (Intel Xeon).", "HSE06 relaxation and single point, in our DFT code, 2 runs (161 atoms): 375 to 1,707 s each on 16 vCPUs (AMD EPYC, Intel Xeon).", "the whole cell's rough r²SCAN force constants, by finite differences, in our DFT code, 5 runs (161 atoms): 3,018 to 4,493 s each on 16 vCPUs (AMD EPYC, Intel Xeon).", "HSE06 relaxation and single point, in our DFT code, 2 runs (161 atoms): 22 to 27 s each on one H100.", "a rough r²SCAN saddle and its descents, in our DFT code (161 atoms): 449 s on 4 vCPUs (AMD EPYC).", "the whole cell's rough r²SCAN force constants, by finite differences, in our DFT code, 2 runs (161 atoms): 151 to 182 s each on one H100.", "single points in r²SCAN, HSE06, DD-PBE0, HISS, with the search for lower states, in our DFT code, 2 runs (161 atoms): 38 to 41 s each on one H100."]}